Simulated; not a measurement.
{"series": "Selective deposition: each precursor on a layer of AcOH [acetic acid] on bare Ru(0001)", "what_changes": "the precursor", "about": "These values are gathered from the members' own records, and the series may have further members that aren't given here. A pair of members is compared in the methods that have both. The methods disagree on it if two put it in opposite orders, each by more than any stated margin, and it's otherwise too close to tell if one is within that margin. Signs are counted likewise. A percentage is null where the mean size is within the margin. Agreement between methods doesn't show that they're right.", "quantities": [{"quantity": "the whole precursor's adsorption energy on the full layer, in eV", "methods_and_checks": ["Plane-wave PAW DFT on slabs in the DFT code. Learned potentials proposed the structures, r²SCAN+rVV10 converged them, and any other method is a single point on those. Energies have no zero-point terms. Each member has the fastest of its searched reactions, by transition-state theory at 250 °C and 10 Pa, so the sort can change along the series. A product can fall back until its by-product leaves, or until a further step uses it up, which is assumed to take a second. An H atom that splits off an arriving molecule on a metal is assumed not to return. The layer is one packing in a small periodic cell, on an ideal slab, and a missing molecule repeats in every cell. A real layer has a range of gaps, and boundaries and dirt, and can spread aside to make room. A co-reactant can also change it, as by hydrolysing a silane's remaining ligands. So these numbers don't say whether a real film grows. No barrier in a layer has been checked against a measurement. Forty cases on layers were searched again, from another seed and with twice the effort. In r²SCAN+rVV10, 76 bound states moved by 0.06 eV on average (5% of the binding), and three were lower by 0.2 to 0.9 eV. 126 reactions' tops moved by 0.15 eV (13% of their mean distance from the gas's level): 12 were lower by 0.2 to 1.3 eV, and 14 higher by 0.2 to 1.0. So the fastest rate at 250 °C moved over a hundredfold on 17 of 75 faces. Both searches share their potentials and their rules for sites, and can miss the same path. These are calculated steps on ideal slabs, and no forecast of whether or where a film grows, even where the methods agree. A rule that we built on such steps called 22 of 50 published cases of selective deposition rightly (44%), where always saying “no selectivity” gets 25."], "members": [{"member": "AlMe₂(OiPr) [isopropoxodimethylaluminium]", "r²SCAN+rVV10": -1.09, "rev-vdW-DF2": -0.83, "optB88-vdW": -1.04}, {"member": "AlMe₃ [trimethylaluminium]", "r²SCAN+rVV10": -0.83, "rev-vdW-DF2": -0.62, "optB88-vdW": -0.77}, {"member": "CoCp(CO)₂ [dicarbonyl(cyclopentadienyl)cobalt]", "r²SCAN+rVV10": -0.48, "rev-vdW-DF2": -0.37, "optB88-vdW": -0.57}, {"member": "Hf(MeCp)₂Me(OMe) [methoxo(methyl)bis(methylcyclopentadienyl)hafnium]", "r²SCAN+rVV10": -0.61, "rev-vdW-DF2": -0.49, "optB88-vdW": -0.8}, {"member": "Hf(NEtMe)₄ [tetrakis(ethylmethylamido)hafnium]", "r²SCAN+rVV10": -0.72, "rev-vdW-DF2": -0.58, "optB88-vdW": -0.92}, {"member": "Hf(NMe₂)₄ [tetrakis(dimethylamido)hafnium]", "r²SCAN+rVV10": -0.59, "rev-vdW-DF2": -0.49, "optB88-vdW": -0.78}, {"member": "Hf(OtBu)₄ [tetrakis(tert-butoxo)hafnium]", "r²SCAN+rVV10": -0.75, "rev-vdW-DF2": -0.63, "optB88-vdW": -1.01}, {"member": "HfCl₄ [hafnium tetrachloride]", "r²SCAN+rVV10": -0.37, "rev-vdW-DF2": -0.31, "optB88-vdW": -0.47}, {"member": "HfCp(NMe₂)₃ [(cyclopentadienyl)tris(dimethylamido)hafnium]", "r²SCAN+rVV10": -0.59, "rev-vdW-DF2": -0.5, "optB88-vdW": -0.78}, {"member": "HfCp(OMe)₃ [(cyclopentadienyl)trimethoxohafnium]", "r²SCAN+rVV10": -0.55, "rev-vdW-DF2": -0.45, "optB88-vdW": -0.69}, {"member": "HfCpCl₃ [trichloro(cyclopentadienyl)hafnium]", "r²SCAN+rVV10": -0.46, "rev-vdW-DF2": -0.37, "optB88-vdW": -0.56}, {"member": "HfI₄ [hafnium tetraiodide]", "r²SCAN+rVV10": -0.48, "rev-vdW-DF2": -0.42, "optB88-vdW": -0.62}, {"member": "MoCl₅ [molybdenum pentachloride]", "note": "It's held by a transfer of charge, with no bond, and so this depends on its coverage.", "r²SCAN+rVV10": -1.66, "rev-vdW-DF2": -1.35, "optB88-vdW": -1.56}, {"member": "MoO₂Cl₂ [dichlorodioxomolybdenum]", "note": "It's held by a transfer of charge, with no bond, and so this depends on its coverage.", "r²SCAN+rVV10": -0.72, "rev-vdW-DF2": -0.64, "optB88-vdW": -0.79}, {"member": "Ru(C₆H₆)(chd) [(benzene)(1,3-cyclohexadiene)ruthenium]", "r²SCAN+rVV10": -0.43, "rev-vdW-DF2": -0.35, "optB88-vdW": -0.53}, {"member": "Ru(EtCp)(dmpd) [(2,4-dimethylpentadienyl)(ethylcyclopentadienyl)ruthenium]", "r²SCAN+rVV10": -0.52, "rev-vdW-DF2": -0.41, "optB88-vdW": -0.64}, {"member": "Ru(EtCp)₂ [bis(ethylcyclopentadienyl)ruthenium]", "r²SCAN+rVV10": -0.53, "rev-vdW-DF2": -0.42, "optB88-vdW": -0.63}, {"member": "Ru(PhEt)(Et-chd) [(1-ethyl-1,4-cyclohexadiene)(ethylbenzene)ruthenium]", "r²SCAN+rVV10": -0.54, "rev-vdW-DF2": -0.45, "optB88-vdW": -0.68}, {"member": "Ru(acac)₂(CO)₂ [bis(acetylacetonato)dicarbonylruthenium]", "r²SCAN+rVV10": -0.55, "rev-vdW-DF2": -0.43, "optB88-vdW": -0.71}, {"member": "Ru(acac)₃ [tris(acetylacetonato)ruthenium]", "r²SCAN+rVV10": -0.62, "rev-vdW-DF2": -0.57, "optB88-vdW": -0.87}, {"member": "Ru(chd)(CO)₃ [tricarbonyl(1,3-cyclohexadiene)ruthenium]", "r²SCAN+rVV10": -0.46, "rev-vdW-DF2": -0.39, "optB88-vdW": -0.59}, {"member": "Ru(cymene)(chd) [(1,3-cyclohexadiene)(p-cymene)ruthenium]", "r²SCAN+rVV10": -0.58, "rev-vdW-DF2": -0.48, "optB88-vdW": -0.74}, {"member": "Ru(dmbd)(CO)₃ [tricarbonyl(2,3-dimethylbutadiene)ruthenium]", "r²SCAN+rVV10": -0.45, "rev-vdW-DF2": -0.36, "optB88-vdW": -0.57}, {"member": "Ru(dmpd)₂ [bis(2,4-dimethylpentadienyl)ruthenium]", "r²SCAN+rVV10": -0.53, "rev-vdW-DF2": -0.44, "optB88-vdW": -0.67}, {"member": "Ru(tmm)(CO)₃ [tricarbonyl(trimethylenemethane)ruthenium]", "r²SCAN+rVV10": -0.39, "rev-vdW-DF2": -0.3, "optB88-vdW": -0.48}, {"member": "RuCpEt(CO)₂ [dicarbonyl(cyclopentadienyl)(ethyl)ruthenium]", "r²SCAN+rVV10": -0.49, "rev-vdW-DF2": -0.39, "optB88-vdW": -0.6}, {"member": "RuCp₂ [bis(cyclopentadienyl)ruthenium]", "r²SCAN+rVV10": -0.38, "rev-vdW-DF2": -0.32, "optB88-vdW": -0.47}, {"member": "RuO₄ [ruthenium tetroxide]", "note": "It's held by a transfer of charge, with no bond, and so this depends on its coverage.", "r²SCAN+rVV10": -1.15, "rev-vdW-DF2": -1.04, "optB88-vdW": -1.17}, {"member": "Ta(NMe₂)₅ [pentakis(dimethylamido)tantalum]", "r²SCAN+rVV10": -0.62, "rev-vdW-DF2": -0.54, "optB88-vdW": -0.84}, {"member": "Ti(NMe₂)₄ [tetrakis(dimethylamido)titanium]", "r²SCAN+rVV10": -0.56, "rev-vdW-DF2": -0.47, "optB88-vdW": -0.75}]}, {"quantity": "the energy of the fastest reaction's top on the full layer, from the reactants, in eV"}, {"quantity": "the whole precursor's adsorption energy on the layer with one molecule missing, in eV", "methods_and_checks": ["Plane-wave PAW DFT on slabs in the DFT code. Learned potentials proposed the structures, r²SCAN+rVV10 converged them, and any other method is a single point on those. Energies have no zero-point terms. Each member has the fastest of its searched reactions, by transition-state theory at 250 °C and 10 Pa, so the sort can change along the series. A product can fall back until its by-product leaves, or until a further step uses it up, which is assumed to take a second. An H atom that splits off an arriving molecule on a metal is assumed not to return. The layer is one packing in a small periodic cell, on an ideal slab, and a missing molecule repeats in every cell. A real layer has a range of gaps, and boundaries and dirt, and can spread aside to make room. A co-reactant can also change it, as by hydrolysing a silane's remaining ligands. So these numbers don't say whether a real film grows. No barrier in a layer has been checked against a measurement. Forty cases on layers were searched again, from another seed and with twice the effort. In r²SCAN+rVV10, 76 bound states moved by 0.06 eV on average (5% of the binding), and three were lower by 0.2 to 0.9 eV. 126 reactions' tops moved by 0.15 eV (13% of their mean distance from the gas's level): 12 were lower by 0.2 to 1.3 eV, and 14 higher by 0.2 to 1.0. So the fastest rate at 250 °C moved over a hundredfold on 17 of 75 faces. Both searches share their potentials and their rules for sites, and can miss the same path. These are calculated steps on ideal slabs, and no forecast of whether or where a film grows, even where the methods agree. A rule that we built on such steps called 22 of 50 published cases of selective deposition rightly (44%), where always saying “no selectivity” gets 25."], "members": [{"member": "AlMe₂(OiPr) [isopropoxodimethylaluminium]", "r²SCAN+rVV10": -1.17, "rev-vdW-DF2": -0.73, "optB88-vdW": -0.94}, {"member": "AlMe₃ [trimethylaluminium]", "r²SCAN+rVV10": -0.69, "rev-vdW-DF2": -0.54, "optB88-vdW": -0.75}, {"member": "CoCp(CO)₂ [dicarbonyl(cyclopentadienyl)cobalt]", "r²SCAN+rVV10": -0.52, "rev-vdW-DF2": -0.42, "optB88-vdW": -0.62}, {"member": "Hf(MeCp)₂Me(OMe) [methoxo(methyl)bis(methylcyclopentadienyl)hafnium]", "r²SCAN+rVV10": -0.62, "rev-vdW-DF2": -0.51, "optB88-vdW": -0.82}, {"member": "Hf(NEtMe)₄ [tetrakis(ethylmethylamido)hafnium]", "r²SCAN+rVV10": -0.74, "rev-vdW-DF2": -0.6, "optB88-vdW": -0.94}, {"member": "Hf(NMe₂)₄ [tetrakis(dimethylamido)hafnium]", "r²SCAN+rVV10": -0.62, "rev-vdW-DF2": -0.51, "optB88-vdW": -0.79}, {"member": "Hf(OtBu)₄ [tetrakis(tert-butoxo)hafnium]", "r²SCAN+rVV10": -0.76, "rev-vdW-DF2": -0.61, "optB88-vdW": -1.01}, {"member": "HfCl₄ [hafnium tetrachloride]", "r²SCAN+rVV10": -1.32, "rev-vdW-DF2": -0.82, "optB88-vdW": -1.09}, {"member": "HfCp(NMe₂)₃ [(cyclopentadienyl)tris(dimethylamido)hafnium]", "r²SCAN+rVV10": -0.66, "rev-vdW-DF2": -0.54, "optB88-vdW": -0.81}, {"member": "HfCp(OMe)₃ [(cyclopentadienyl)trimethoxohafnium]", "r²SCAN+rVV10": -0.88, "rev-vdW-DF2": -0.64, "optB88-vdW": -0.96}, {"member": "HfCpCl₃ [trichloro(cyclopentadienyl)hafnium]", "r²SCAN+rVV10": -0.44, "rev-vdW-DF2": -0.34, "optB88-vdW": -0.57}, {"member": "HfI₄ [hafnium tetraiodide]", "r²SCAN+rVV10": -0.46, "rev-vdW-DF2": -0.4, "optB88-vdW": -0.59}, {"member": "MoCl₅ [molybdenum pentachloride]", "note": "It's held by a transfer of charge, with no bond, and so this depends on its coverage.", "r²SCAN+rVV10": -1.88, "rev-vdW-DF2": -1.49, "optB88-vdW": -1.73}, {"member": "MoO₂Cl₂ [dichlorodioxomolybdenum]", "note": "It's held by a transfer of charge, with no bond, and so this depends on its coverage.", "r²SCAN+rVV10": -0.69, "rev-vdW-DF2": -0.62, "optB88-vdW": -0.77}, {"member": "Ru(C₆H₆)(chd) [(benzene)(1,3-cyclohexadiene)ruthenium]", "r²SCAN+rVV10": -0.54, "rev-vdW-DF2": -0.45, "optB88-vdW": -0.67}, {"member": "Ru(EtCp)(dmpd) [(2,4-dimethylpentadienyl)(ethylcyclopentadienyl)ruthenium]", "r²SCAN+rVV10": -0.58, "rev-vdW-DF2": -0.46, "optB88-vdW": -0.72}, {"member": "Ru(EtCp)₂ [bis(ethylcyclopentadienyl)ruthenium]", "r²SCAN+rVV10": -0.65, "rev-vdW-DF2": -0.53, "optB88-vdW": -0.81}, {"member": "Ru(PhEt)(Et-chd) [(1-ethyl-1,4-cyclohexadiene)(ethylbenzene)ruthenium]", "r²SCAN+rVV10": -0.6, "rev-vdW-DF2": -0.52, "optB88-vdW": -0.8}, {"member": "Ru(acac)₂(CO)₂ [bis(acetylacetonato)dicarbonylruthenium]", "r²SCAN+rVV10": -0.95, "rev-vdW-DF2": -0.75, "optB88-vdW": -1.1}, {"member": "Ru(acac)₃ [tris(acetylacetonato)ruthenium]", "r²SCAN+rVV10": -1.12, "rev-vdW-DF2": -0.94, "optB88-vdW": -1.38}, {"member": "Ru(chd)(CO)₃ [tricarbonyl(1,3-cyclohexadiene)ruthenium]", "r²SCAN+rVV10": -0.52, "rev-vdW-DF2": -0.36, "optB88-vdW": -0.63}, {"member": "Ru(cymene)(chd) [(1,3-cyclohexadiene)(p-cymene)ruthenium]", "r²SCAN+rVV10": -0.58, "rev-vdW-DF2": -0.48, "optB88-vdW": -0.73}, {"member": "Ru(dmbd)(CO)₃ [tricarbonyl(2,3-dimethylbutadiene)ruthenium]", "r²SCAN+rVV10": -0.54, "rev-vdW-DF2": -0.37, "optB88-vdW": -0.64}, {"member": "Ru(dmpd)₂ [bis(2,4-dimethylpentadienyl)ruthenium]", "r²SCAN+rVV10": -0.6, "rev-vdW-DF2": -0.49, "optB88-vdW": -0.75}, {"member": "Ru(tmm)(CO)₃ [tricarbonyl(trimethylenemethane)ruthenium]", "r²SCAN+rVV10": -0.47, "rev-vdW-DF2": -0.32, "optB88-vdW": -0.59}, {"member": "RuCpEt(CO)₂ [dicarbonyl(cyclopentadienyl)(ethyl)ruthenium]", "r²SCAN+rVV10": -0.51, "rev-vdW-DF2": -0.43, "optB88-vdW": -0.64}, {"member": "RuCp₂ [bis(cyclopentadienyl)ruthenium]", "r²SCAN+rVV10": -0.51, "rev-vdW-DF2": -0.4, "optB88-vdW": -0.6}, {"member": "RuO₄ [ruthenium tetroxide]", "r²SCAN+rVV10": -4.32, "rev-vdW-DF2": -3.53, "optB88-vdW": -3.59}, {"member": "Ta(NMe₂)₅ [pentakis(dimethylamido)tantalum]", "r²SCAN+rVV10": -0.62, "rev-vdW-DF2": -0.52, "optB88-vdW": -0.81}, {"member": "Ti(NMe₂)₄ [tetrakis(dimethylamido)titanium]", "r²SCAN+rVV10": -0.58, "rev-vdW-DF2": -0.49, "optB88-vdW": -0.76}]}, {"quantity": "the energy of the fastest reaction's top on the layer with one molecule missing, from the reactants, in eV"}]}